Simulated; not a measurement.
{"formula": "Y6Mg23Zn", "space_group": "Fm-3m", "property": "plasma frequency and Fermi velocity", "method": {"name": "r²SCAN", "program": "The DFT code and BoltzTraP2 26.3.1", "known_error": "In our tests on 28 metals, its plasma frequencies missed the measured ones by 13% in the median and were mostly too high, most of all in the magnets Fe and FeSn, at 1.7 and 2.6 times the measured."}, "notes": ["BoltzTraP2 interpolated the bands from 1330 irreducible k-points. The sums over the Fermi surface are at 300 K, without spin–orbit coupling. The plasma frequency is Drude's, unscreened. All electrons are taken to have one mean free path λ, which isn't calculated. Correlations that make electrons heavier are left out."], "values": {"plasma_frequency_eV": 2.63, "rms_fermi_velocity_1e5_m_per_s": 3.34, "resistivity_times_mean_free_path_1e-16_ohm_m2": 25.8}, "structure": {"cell": {"a": 14.314}, "sites": [["Y", "24e", 0.2982, 0, 0], ["Mg", "4a", 0, 0, 0], ["Mg", "24d", 0, 0.25, 0.25], ["Mg", "32f", 0.1213, 0.1213, 0.1213], ["Mg", "32f", 0.332, 0.332, 0.332], ["Zn", "4b", 0.5, 0.5, 0.5]], "relaxed_in": "r²SCAN", "starting_structure": "a guess, made by putting other elements into another crystal's structure, and relaxing or resizing it with learned potentials"}, "ground_state": {"method": "r²SCAN", "program": "dft", "energy_above_hull_meV_per_atom": 6, "magnetic_order": "none"}, "notes_on_the_results": {"notes": ["On their own k-mesh, these sums have 0.58 states per eV and atom at the Fermi level."]}, "run_times": {"this_property": ["r²SCAN single point with band energies, 14 runs (30 atoms, 4×4×4 k-mesh): from 13 s (bands at 10 k-points) to 3.0 min (bands at 511 k-points) on 16 vCPUs (Intel Xeon), summing to 20 min.", "BoltzTraP2, band interpolation and Boltzmann transport, 7 runs (30 atoms, 14 bands): from 3 s (20 irreducible k-points) to 40 s (1,330 irreducible k-points) on 4 vCPUs (Intel Xeon), summing to 75 s.", "Together these used 5.5 vCPU-hours."]}}